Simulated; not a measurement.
{"formula": "KHg2O2I", "space_group": "P6_222", "property": "band gap", "method": {"name": "HSE06, without phonons or spin–orbit coupling, but for the values that name the coupling", "program": "dft", "known_error": "In our tests on 150 semiconductors to which it gave 1 to 4 eV, HSE06 missed the measured gap by 0.3 eV on average, and was up to about 1 eV too narrow in ionic ones."}, "notes": ["The change that spin–orbit coupling makes to the gap is from HSE06 made self-consistent with it.", "In our tests on 16 gaps under 4 eV, HSE06 with the coupling was 0.2 eV narrower than measured on average, and it can be 1 eV narrower in an ionic crystal."], "values": {"band_gap_eV": 2.9, "gap_type": "indirect", "valence_top_at": "M", "conduction_bottom_at": "Γ", "least_direct_gap_eV": 3.16, "least_direct_gap_at": "Γ", "band_gap_with_spin_orbit_eV": 2.7, "least_direct_gap_with_spin_orbit_eV": 3.02}, "structure": {"cell": {"a": 6.869, "c": 10.719}, "sites": [["K", "3a", 0, 0, 0], ["Hg", "6f", 0.5, 0, 0.1681], ["O", "6j", 0.1624, 0.3248, 0.5], ["I", "3d", 0.5, 0, 0.5]], "relaxed_in": "r²SCAN+rVV10", "starting_structure": "a guess, made by putting other elements into another crystal's structure, and relaxing or resizing it with learned potentials"}, "ground_state": {"method": "r²SCAN+rVV10", "program": "dft", "energy_above_hull_meV_per_atom": 0, "band_gap_eV": 2.15, "band_gap_with_spin_orbit_eV": 1.99, "magnetic_order": "none"}, "run_times": {"this_property": ["HSE06 single point with band energies, 2 runs (18 atoms): 71 s (18 k-points, bands at 2 k-points) and 2.2 min (48 k-points, bands at 4 k-points) on 16 vCPUs (Intel Xeon).", "HSE06+SOC single point with band energies (18 atoms, 18 k-points, bands at 2 k-points): 2.0 min on 32 vCPUs (AMD EPYC).", "Together these used 2.0 vCPU-hours."]}}